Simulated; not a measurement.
{"subject": "Segregation of H to the Σ13 (431)[-111] symmetric tilt boundary of Cu (fcc)", "series": ["Guests at the Σ13 (431)[-111] symmetric tilt boundary of Cu (fcc), in which the guest changes", "H at the grain boundaries of Cu (fcc), in which the boundary changes", "H at the Σ13 (431)[-111] symmetric tilt boundary of fcc metals, in which the host changes"], "method": "Plane-wave PAW r²SCAN, at a cutoff of 510 eV, with no spin–orbit coupling, zero-point energy or entropy. The periodic cell has 204 sites and one guest for every 0.98 nm² of the boundary, 9.8 Å from its images. Its size is fixed, and its second boundary, whose atoms are held, is 12.2 Å away. The learned potential PET-MAD proposed forms at the boundary from 72 starts. r²SCAN relaxed 15 of those forms, mostly the likeliest to be lowest. The perfect crystal, in a cell of 108 sites, was searched likewise. The starts had the guest both on sites and in holes, and an atom that it replaces goes to the perfect crystal. A guest beside a vacancy wasn't tried, and a large one may lie lower there. Relaxations ran to 0.015 eV/Å, looser than the program's default, on 4 k-points with a Gaussian smearing of 0.25 eV. Each energy is a single point on 25 k-points, at a smearing of 0.15 eV, with a search for lower electronic states, extrapolated to no smearing. In those the program solves a few k-points and interpolates to the rest, which isn't its default, and the search's trials take a coarser mesh. The other cells' meshes are about as dense. The other methods are such single points on r²SCAN's lowest structures, scaled to their own volume of Cu: PBEsol (480 eV, lengths × 0.9964) and RPBE (480 eV, lengths × 1.0269). Neighbours are an element's atoms up to 1.25 times as far as its nearest. A segregation energy is a form's energy less that of the guest's lowest form in the perfect crystal, so a negative one means that the boundary binds it. Whether the guest would dissolve or precipitate isn't tested.", "known_errors": "In our tests on 14 cases in metals, twice the area moved the lowest segregation energy by 0.04 eV on average (6% of the mean size, and at most 0.20 eV), and the change in the work of separation by 0.05 eV on average (5% of the mean size, and at most 0.39 eV). Harder searches on other potentials found a form over 0.05 eV lower, in the bulk or at the boundary, in none of 40 random cases, and on the faces in 1 of 40.", "lab_check": "This sort missed its lab check, of segregation energies in metals. Differences between guests' enthalpies in one metal were off by 0.43 eV, or 139% of their measured size. The median of three of our higher-energy boundaries stood for a polycrystal. Ours is the lowest site's energy at 0 K, while a measurement is made hot, and averages over many sites.", "clean_boundary": {"method": "r²SCAN", "crystal": "fcc", "sigma": 13, "disorientation_deg": 27.8, "energy_J_m2": 0.94, "excess_volume_A": 0.28, "work_of_separation_J_m2": 2.81, "roomiest_hole_radius_A": 1.92, "roomiest_hole_radius_in_the_bulk_A": 1.79, "repeat_in_coincidence_cells": 1, "found_by": "A search of 692 trials on interatomic potentials, ranked by the learned PET-MAD, varied the grains' slide, the boundary's number of atoms and its repeat, at the crystal's composition. r²SCAN relaxed the lowest candidates, and this is the lowest of those that ended soundly, or the simplest that ties with it. Another form lies within 3% of its energy."}, "in_the_perfect_crystal": [{"form": "interstitial", "r²SCAN": {"nearest_site_of_the_clean_cell_A": 1.79, "guest_to_neighbours_A": {"Cu": [1.83, 1.83, 1.83, 1.83, 1.83, 1.83]}, "guest_Voronoi_volume_A3": 6.1, "largest_move_of_the_host_A": 0.04, "guest_Bader_charge_e": -0.28}}, {"form": "interstitial", "r²SCAN": {"nearest_site_of_the_clean_cell_A": 1.55, "guest_to_neighbours_A": {"Cu": [1.64, 1.64, 1.64, 1.64]}, "guest_Voronoi_volume_A3": 7.0, "largest_move_of_the_host_A": 0.09, "guest_Bader_charge_e": -0.3, "above_the_lowest_eV": 0.21}}], "at_the_boundary": [{"form": "interstitial, 0.8 Å from the plane", "such_places_per_nm2": 6.14, "r²SCAN": {"nearest_site_of_the_clean_cell_A": 1.63, "guest_to_neighbours_A": {"Cu": [1.72, 1.72, 1.77, 1.89]}, "guest_Voronoi_volume_A3": 7.8, "largest_move_of_the_host_A": 0.21, "guest_Bader_charge_e": -0.27, "segregation_energy_eV": -0.2}}, {"form": "interstitial, 1.3 Å from the plane", "such_places_per_nm2": 6.14, "r²SCAN": {"nearest_site_of_the_clean_cell_A": 1.43, "guest_to_neighbours_A": {"Cu": [1.7, 1.72, 1.81, 1.82]}, "guest_Voronoi_volume_A3": 8.3, "largest_move_of_the_host_A": 0.41, "guest_Bader_charge_e": -0.29, "segregation_energy_eV": -0.2}}, {"form": "in place of Cu, on the plane", "such_places_per_nm2": 3.07, "r²SCAN": {"site_without_the_guest": {"neighbours": "9 Cu at a mean 2.42 Å", "Voronoi_volume_A3": 11.4}, "guest_off_that_site_A": 0.92, "guest_to_neighbours_A": {"Cu": [1.69, 1.74, 1.86, 1.86]}, "guest_Voronoi_volume_A3": 8.9, "largest_move_of_the_host_A": 0.43, "guest_Bader_charge_e": -0.3, "segregation_energy_eV": -0.2}}, {"form": "interstitial, on the plane", "such_places_per_nm2": 3.07, "r²SCAN": {"nearest_site_of_the_clean_cell_A": 1.53, "guest_to_neighbours_A": {"Cu": [1.76, 1.81, 1.82, 1.84, 2.11, 2.12]}, "guest_Voronoi_volume_A3": 7.2, "largest_move_of_the_host_A": 0.46, "guest_Bader_charge_e": -0.28, "segregation_energy_eV": -0.16}}, {"form": "interstitial, on the plane", "such_places_per_nm2": 3.07, "r²SCAN": {"nearest_site_of_the_clean_cell_A": 1.54, "guest_to_neighbours_A": {"Cu": [1.71, 1.78, 1.82, 1.88, 2.06]}, "guest_Voronoi_volume_A3": 7.6, "largest_move_of_the_host_A": 0.32, "guest_Bader_charge_e": -0.27, "segregation_energy_eV": -0.16}}, {"form": "interstitial, 1.7 Å from the plane", "such_places_per_nm2": 6.14, "r²SCAN": {"nearest_site_of_the_clean_cell_A": 1.73, "guest_to_neighbours_A": {"Cu": [1.75, 1.79, 1.82, 1.82, 2.11]}, "guest_Voronoi_volume_A3": 7.6, "largest_move_of_the_host_A": 0.3, "guest_Bader_charge_e": -0.26, "segregation_energy_eV": -0.16}}], "lowest_form": {"segregation_energy_eV": {"r²SCAN": -0.2, "PBEsol": -0.18, "RPBE": -0.16}, "agreement": "The methods agree on the sign. In r²SCAN, PBEsol and RPBE the boundary binds the guest. They span 0.04 eV, or 20% of the largest."}, "cohesion": {"method": "The cell is parted at the weakest cut that was found for the clean boundary (others may be as weak) by 13 Å of vacuum, with a dipole correction, and relaxed. The change in the work of separation is the guest's energy on the faces less that in its lowest form at the boundary (Rice and Wang's measure), so a positive one strengthens it and a negative one embrittles it. This is ideal brittle parting, with no plasticity, and it matters only as far as the guest gathers there. r²SCAN relaxed 9 of the potential's forms on the faces.", "lab_check": "This sort passed its lab check, of the sign of a guest's effect on cohesion in metals. Most of those measurements are loose, and the size of the change is unchecked.", "with_the_guest_in_its_lowest_form_on_or_just_under_either_face": {"form": "added, 0.5 Å beyond the outermost plane of a face", "r²SCAN": {"guest_to_neighbours_A": {"Cu": [1.69, 1.74, 1.78]}, "largest_move_of_the_host_A": 0.09, "guest_Bader_charge_e": -0.32, "change_in_work_function_eV": 0.02, "segregation_energy_eV": -0.79}, "change_in_work_of_separation_eV_per_guest": {"r²SCAN": -0.59, "PBEsol": -0.51, "RPBE": -0.5}, "at_this_coverage": {"r²SCAN": {"J_m2": -0.1, "percent_of_the_clean_work": -3.4}}, "agreement": "The methods agree on the sign. In r²SCAN, PBEsol and RPBE it lowers the work of separation of the boundary. They span 0.09 eV, or 15% of the largest."}, "with_the_guest_left_where_that_cut_finds_it": "the same form"}, "structure": {"about": "The lowest form at the boundary, relaxed in r²SCAN, in Å, from the guest outwards. The boundary is normal to z.", "cell": [[8.258, 5.263, 0.0], [-2.064, 10.526, 0.0], [0.0, 0.0, 24.396]], "atoms": "H 0.00 0.00 0.00; Cu -0.89 1.18 0.87; Cu -0.83 -1.29 0.77; Cu 1.46 -0.23 0.98; Cu -0.92 -0.74 -1.47; Cu 1.13 1.93 -0.55; Cu 1.19 0.22 -2.35; Cu -0.93 1.65 -2.02; Cu 1.11 -2.22 -1.65; Cu 1.18 -2.76 0.76; Cu -2.94 0.63 -0.84; Cu 1.16 2.00 2.14; Cu -0.91 -0.73 3.00; Cu 3.26 0.62 -0.81; Cu -0.93 -3.32 -0.55; Cu -3.00 -1.79 -0.40; Cu -0.93 3.46 -0.40; Cu 3.19 -1.79 -0.39; Cu -2.93 0.63 2.39; Cu -0.90 -0.16 -3.81; Cu -2.97 2.52 0.78; Cu -2.98 -1.79 1.94; Cu 1.12 -2.17 3.15; Cu -0.91 1.65 3.54; Cu -0.92 -3.31 2.09; Cu 1.20 0.23 3.84; Cu -0.92 3.49 1.94; Cu -0.93 -2.63 -3.04; Cu 3.31 0.65 2.39; Cu 3.23 2.52 0.78; Cu 3.23 -1.78 1.95; Cu 1.14 2.63 -3.04; Cu 1.23 3.97 0.76; Cu -3.00 -1.18 -2.75; Cu 3.20 -1.18 -2.74; Cu 1.14 -1.60 -4.11; Cu -3.03 3.07 -1.62; Cu -2.98 1.24 -3.37; Cu 3.16 3.06 -1.62; Cu 3.22 1.24 -3.37; Cu 1.20 -4.65 -0.83; Cu 1.15 4.53 -1.45; Cu -0.93 4.09 -2.75; Cu 1.17 0.84 -4.82; Cu -0.92 2.25 -4.46; Cu -2.99 -3.63 -1.98; Cu -2.94 -4.12 0.77; Cu 3.21 -3.63 -1.98; Cu 1.21 -4.63 2.37; Cu -3.01 3.08 3.17; Cu -2.98 -1.17 4.30; Cu -0.91 -2.62 4.58; Cu 1.16 -4.03 -3.38; Cu -0.88 -0.15 5.35; Cu 1.15 2.65 4.59; Cu 3.20 3.09 3.18; Cu 3.22 -1.16 4.29; Cu 1.17 4.55 2.98; Cu -0.64 -5.48 0.78; Cu -0.88 -5.05 -2.30; Cu -2.96 -3.62 3.54; Cu -2.96 1.25 4.92; Cu -0.91 -2.01 -5.50; Cu 1.16 -1.58 5.63; Cu -2.97 -0.57 -5.17; Cu 3.22 -3.61 3.53; Cu -0.91 4.10 4.29; Cu 3.23 1.26 4.92; Cu 3.23 -0.57 -5.16; Cu -2.98 -3.01 -4.45; Cu 3.49 5.04 0.78; Cu -2.99 3.66 -4.10; Cu 3.21 -3.01 -4.44; Cu -0.90 0.44 -6.22; Cu 3.21 3.67 -4.10; Cu -0.85 -5.04 3.84; Cu 1.17 -4.01 4.91; Cu -5.06 2.64 -3.03; Cu -0.91 2.26 5.99; Cu 1.17 5.10 -3.80; Cu 1.16 3.26 -5.50; Cu 1.18 0.85 6.34; Cu 1.19 6.40 0.78; Cu -0.90 -4.43 -4.80; Cu 1.17 -0.98 -6.57; Cu 3.25 5.48 -2.30; Cu -2.98 1.85 -5.86; Cu -2.98 -5.99 -1.44; Cu 1.15 -3.42 -5.86; Cu 3.21 1.85 -5.86; Cu -0.90 4.69 -5.17; Cu -2.89 -6.55 0.77; Cu -2.96 -5.43 -3.80; Cu -2.95 -5.98 2.99; Cu -5.04 2.65 4.58; Cu -2.97 -3.00 5.99; Cu -2.97 3.68 5.64; Cu -2.96 -0.56 6.72; Cu -0.90 -2.00 7.04; Cu 3.22 -3.00 5.99; Cu 3.26 5.49 3.86; Cu 3.24 -0.56 6.71; Cu 3.22 3.68 5.65; Cu 1.18 5.11 5.34; Cu -0.92 2.85 -6.87; Cu 1.16 1.45 -7.30; Cu -0.89 -4.42 6.34; Cu -0.88 0.45 7.76; Cu 1.17 3.27 7.04; Cu -2.98 -2.41 -6.87; Cu 3.19 7.21 -0.55; Cu 3.21 -2.41 -6.86; Cu -0.89 -1.40 -7.92; Cu -2.95 -5.42 5.34; Cu 3.20 7.21 2.10; Cu -2.95 0.05 -7.63; Cu -2.97 1.86 7.41; Cu 1.16 -3.40 7.40; Cu -0.89 4.71 6.71; Cu 1.18 -0.97 8.11; Cu -0.90 -3.82 -7.29; Cu 3.24 0.05 -7.62; Cu 3.22 1.86 7.41; Cu -2.96 -4.83 -6.22; Cu 3.23 6.10 -4.80; Cu 3.24 4.29 -6.57; Cu 1.17 5.70 -6.22; Cu -0.89 1.05 -8.68; Cu 1.13 -2.79 -8.36; Cu 1.18 3.87 -7.92; Cu -0.91 2.86 8.41; Cu 1.17 1.45 8.84; Cu -0.89 -6.24 -6.57; Cu 1.21 -0.38 -9.04; Cu -3.00 2.47 -8.36; Cu -2.97 -2.41 8.41; Cu 3.19 2.47 -8.36; Cu 3.22 -2.41 8.41; Cu -0.88 5.32 -7.63; Cu 3.24 6.11 6.35; Cu -2.97 -7.27 -5.49; Cu -0.88 -1.39 9.46; Cu -2.95 -4.82 7.76; Cu -2.94 0.06 9.17; Cu -0.90 -3.81 8.83; Cu 1.18 5.71 7.76; Cu 3.25 0.06 9.17; Cu 3.25 4.29 8.11; Cu -2.97 -1.85 -9.22; Cu -0.90 3.42 -9.22; Cu 3.23 -1.84 -9.22; Cu -2.95 -4.21 -8.68; Cu 1.12 2.07 -9.83; Cu -0.88 -6.23 8.11; Cu 1.18 3.87 9.46; Cu -0.89 1.06 10.22; Cu -0.89 -0.78 -10.26; Cu 1.13 -2.79 9.90; Cu -0.95 -3.19 -9.83; Cu 3.23 6.71 -7.29; Cu -2.96 -7.26 7.04; Cu -2.94 0.75 -10.11; Cu -0.88 5.32 9.17; Cu -3.00 2.48 9.90; Cu 3.25 0.75 -10.11; Cu 1.22 -0.38 10.58; Cu -0.85 -5.65 -9.04; Cu 3.20 2.48 9.90; Cu -2.95 -6.66 -7.91; Cu 3.28 4.88 -9.04; Cu 1.18 6.32 -8.68; Cu 1.19 -4.51 -10.11; Cu 1.18 4.48 -10.26; Cu -2.96 -1.84 10.76; Cu -0.90 3.42 10.76; Cu 3.23 -1.84 10.76; Cu -2.95 -4.21 10.22; Cu 1.15 0.18 -11.43; Cu 3.23 6.72 8.84; Cu -0.93 1.56 -11.43; Cu 1.12 2.07 11.38; Cu 0.90 -2.35 -11.43; Cu -0.95 -3.19 11.38; Cu -0.89 -0.78 11.80; Cu -3.05 -1.28 -11.43; Cu 3.15 -1.28 -11.43; Cu -2.94 -6.66 9.46; Cu -0.85 -5.64 10.58; Cu -2.94 0.75 11.65; Cu 1.18 6.32 10.22; Cu 3.28 4.88 10.58; Cu 3.25 0.75 11.65; Cu -0.98 3.99 -11.43; Cu 2.96 2.92 -11.43; Cu -3.23 2.92 -11.43; Cu -2.95 -6.04 -10.26; Cu -2.99 -3.70 -11.43; Cu 3.20 -3.70 -11.43; Cu -0.91 -5.09 -11.43; Cu 1.19 -4.51 11.65; Cu 3.18 7.33 -9.83; Cu 1.18 4.48 11.80; Cu 3.22 5.44 -11.43; Cu -2.95 -6.04 11.80; Cu 3.18 7.33 11.38"}, "run_times": ["relaxations with the learned potential PET-MAD, which propose the guest's sites, 4 runs (108 to 204 atoms): 102 to 576 s each on 16 vCPUs (AMD EPYC).", "r²SCAN relaxation, 4 runs (108 to 109 atoms): 88 to 108 s each on 8 vCPUs (AMD EPYC).", "r²SCAN single point, with a search for lower electronic states, in the DFT code, 2 runs (108 to 204 atoms): 36 to 79 s each on one H200.", "r²SCAN single point, with a search for lower electronic states, in the DFT code, 2 runs (109 atoms): 390 to 593 s each on 16 vCPUs (AMD EPYC, Intel Xeon).", "PBEsol stresses of the perfect crystal, for its lattice, in the DFT code (1 atoms): 4 s on 16 vCPUs (AMD EPYC).", "PBEsol single point, with a search for lower electronic states, in the DFT code, 2 runs (108 to 109 atoms): 22 s each on one H200.", "RPBE stresses of the perfect crystal, for its lattice, in the DFT code (1 atoms): 5 s on 16 vCPUs (AMD EPYC).", "RPBE single point, with a search for lower electronic states, in the DFT code (109 atoms): 28 s on one H200.", "RPBE single point, with a search for lower electronic states, in the DFT code, 5 runs (108 to 205 atoms): 30 to 54 s each on one H100.", "r²SCAN relaxation, 12 runs (204 to 205 atoms): 195 to 876 s each on 16 vCPUs (AMD EPYC, Intel Xeon).", "r²SCAN single point, with a search for lower electronic states, in the DFT code (204 atoms): 754 s on 32 vCPUs (AMD EPYC).", "r²SCAN relaxation, 19 runs (203 to 205 atoms): 14 to 34 s each on one H100.", "r²SCAN single point, with a search for lower electronic states, in the DFT code, 8 runs (204 to 205 atoms): 58 to 83 s each on one H100.", "PBEsol single point, with a search for lower electronic states, in the DFT code, 4 runs (204 to 205 atoms): 34 to 55 s each on one H100.", "r²SCAN relaxation (204 atoms): 14 s on one H200."]}